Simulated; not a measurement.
{"material": "Fm-3m ScAs(100) on P6₃/mmc LaSeF(10-10)", "family": "metals on semiconductors and insulators", "design": {"substrate": "LaSeF", "film": "ScAs", "fit": 1}, "method": "One abrupt interface between two stoichiometric slabs in vacuum, at 0 K, with the film strained to the substrate. Indices are on the axes of each space group's standard setting. Each crystal was relaxed beforehand in r²SCAN+rVV10 in VASP. The learned potential PET-MAD ranked its faces and endings, and with D3 chose the arrangement, and but for magnetic metals and some other magnets set the film's thinning and inner displacements and each slab's far face, which DFT holds as they are. r²SCAN+rVV10 in our DFT code (PAW, 480 eV, dipole correction) relaxed up to 6 Å on each side of the interface, and the same atoms of each slab alone, for up to three pairs of endings. The values are those of the pair with the highest work of separation less the cost of its two cuts, which is the potential's less what the bare slabs gain in DFT. Band edges are those of the unstrained bulk crystals in HSE06, plus any spin–orbit shift from r²SCAN in VASP, lined up by the atoms' potentials in each slab's middle, and followed to the interface along any field there.", "check_against_measurements": {"summary": "The barriers were compared with published measurements on 249 pairs, whatever face was measured and with a pair's two barriers related by its measured gap, and were 0.45 eV off for electrons and 0.53 for holes (root mean square), with the largest misses on wide gaps. Their differences between two substrates under one metal beat predicting none, though for electrons only narrowly without the gaps of over 5 eV, but those between two metals on one substrate didn't: they were 0.44 eV off against 0.38, though 70% of those measured at 0.2 eV or more had the right sign. The works were compared with those of 62 pairs, mostly from liquid drops on ceramics or glass and then raised by 28% (the median by which the solid metals' calculated surface energies exceed their liquids' measured surface tensions), and were 0.76 J/m² too high on average, most of all on nitrides, SiC and diamond, and their differences were worse than predicting none (1.04 against 0.54 J/m²). The dipole is unchecked. Where two metals' barriers were calculated to differ by 0.65 eV or more, the measured difference was typically a third of that, so a ranking of metals is the calculation's, and may not hold in real contacts. The 25 electron barriers that were calculated at 0.6 eV or less, with 1.5 eV or more for holes, were 0.5 eV too low on average. About a fifth of the library was added after this comparison: most of its magnets, ordered alloys and semimetals, every crystal of over 24 atoms, and those with Pr, Nd or a noble gas. Eleven electron barriers with those metals, seven of them Cr's, were then 0.77 eV off, or 0.43 without Cr on BN, which was 2.2 eV too low. Three more were stopped unfinished.", "properties": {"electron barrier": {"bar": "missed, with an error in a change of substrate of 0.63 eV, against a bar of 0.40 and 1.31 for predicting no change", "least_change_taken_as_resolved": "0.65 eV"}, "hole barrier": {"bar": "missed, with an error in a change of substrate of 0.80 eV, against a bar of 0.40 and 1.71 for predicting no change", "least_change_taken_as_resolved": "0.8 eV"}}, "failed": {"a barrier's change between two metals on one substrate": "an error of 0.44 eV, against a bar of 0.40 and 0.38 for predicting no change", "work of separation": "an error in a change of 1.04 J/m², against a bar of 0.45 and 0.54 for predicting no change"}}, "known_limit": "Against measurements of liquid metals on crystals with a gap, this method's works of separation did worse than predicting no change. They are those of ideal, clean faces, and can be many times the measured ones, above all on diamond, SiC and nitrides.", "warnings": ["Nothing tests how far the two crystals would react in time, or whether this interface could be grown. Other faces, endings or oxygen contents can give very different values."], "caution": "Some of these results are doubtful; see the notes after them.", "substrate": {"formula": "LaSeF", "space_group": "P6_3/mmc", "lattice_lengths_A": [4.205, 4.205, 8.193], "face": "(10-10)", "cells_in_the_ending": 1, "outer_planes_before_relaxing": "F, La at 1.2 Å, Se₂ at 2.4 Å", "on_the_relaxed_bare_face": "each element's outermost atom lies at a depth of 0.0 Å for F, 1.2 Å for La and 2.3 Å for Se", "hse06_gap_eV": 2.45, "r2scan_rvv10_gap_without_spin_orbit_coupling_eV": 2.08, "spin_orbit_coupling_included": true, "bare_ionisation_energy_eV": 5.48, "bare_electron_affinity_eV": 3.04}, "film": {"formula": "ScAs", "space_group": "Fm-3m", "lattice_lengths_A": [5.47, 5.47, 5.47], "face": "(100)", "cells_in_the_ending": 1, "outer_planes_before_relaxing": "ScAs, ScAs at 2.7 Å", "on_the_relaxed_bare_face": "each element's outermost atom lies at a depth of 0.0 Å for As and 0.2 Å for Sc", "note": "The lattice lengths are the unstrained crystal's, and the bare levels the strained film's.", "bare_work_function_eV": 4.33}, "fit": "9 cells of ScAs(100) on 4 of LaSeF(10-10), with [01-1] along [2-42-3], in 137.8 Å² and 210 atoms; the film is strained by +2.5% and −0.1% in the plane and −0.3% along its normal", "values": {"electron_barrier_eV": 0.67, "hole_barrier_eV": 1.78, "work_of_separation_J_per_m2": 0.56, "shortest_distance_across_A": 1.98, "interface_dipole_eV": 0.63}, "standard_errors": {}, "definitions": {"electron_barrier_eV": "The substrate's conduction edge less the Fermi level.", "hole_barrier_eV": "The Fermi level less the substrate's valence edge.", "work_of_separation_J_per_m2": "The energy to part the interface into two relaxed slabs, with the film still strained.", "shortest_distance_across_A": "The shortest distance between an atom of the substrate and one of the film.", "interface_dipole_eV": "How far joining raises the film's levels against the substrate's, from where a common vacuum level puts them."}, "search": ["the learned potential PET-MAD, with D3's dispersion, relaxed 32 placings, and has a work of separation of 0.64 J/m² for this one", "LaSeF ends, before relaxing and in one cell of its face, in F, La at 1.2 Å, Se₂ at 2.4 Å", "ScAs ends, before relaxing and in one cell of its face, in ScAs, ScAs at 2.7 Å"], "other_endings": [], "bonding": "shortest distance across 1.98 Å (Sc–F, the film's atom first); contacts within 1.17 times their covalent radii and 0.7 Å of both atoms' shortest: Sc–F 2.9 per nm² at 1.98–2.08 Å, As–La 2.9 per nm² at 3.35–3.48 Å, Sc–La 1.5 per nm² at 3.98–4.00 Å", "structure": {"cell_A": [[8.411, 8.193, 0.0], [-8.411, 8.193, 0.0], [0.0, 0.0, 46.08]], "symbols": "F La Se Se La F La F Se Se La F La F Se Se La F La F Se Se La F La F Se Se La F F La Se Se La F La F Se Se La F La F Se Se La F La F Se Se La F La F Se Se La F F La Se Se La F La F Se Se La F La F Se Se La F La F Se Se La F La F Se Se La F F La Se Se La F La F Se Se La F La F Se Se La F La F Se Se La F La F Se Se La F Sc As Sc As Sc As Sc As Sc As Sc As Sc As Sc As Sc As Sc As Sc As Sc As Sc As Sc As Sc As Sc As Sc As Sc As Sc As Sc As Sc As Sc As Sc As Sc As Sc As Sc As Sc As Sc As Sc As Sc As Sc As Sc As Sc As Sc As Sc As Sc As Sc As Sc As Sc As Sc As Sc As Sc As Sc As Sc As Sc As", "substrate_atoms": 120, "positions_from_the_learned_potential_A": [[0.0, 10.24, 6.9], [-2.1, 10.24, 8.11], [0.0, 8.16, 9.27], [0.0, 12.32, 9.27], [-2.1, 14.34, 10.46], [-2.1, 10.24, 10.47], [-4.2, 10.24, 11.68], [4.21, 6.14, 11.7], [-2.11, 8.19, 12.9], [-2.11, 12.29, 12.9], [-0.0, 14.34, 14.12], [-0.0, 10.24, 14.12], [-2.1, 10.24, 15.33], [-2.1, 14.34, 15.33], [-0.0, 8.19, 16.55], [-0.0, 12.29, 16.55], [6.31, 6.14, 17.76], [-2.1, 10.24, 17.76], [-4.21, 10.24, 18.97], [4.21, 6.14, 18.97], [-2.09, 8.2, 20.17], [-2.09, 12.28, 20.17], [0.0, 14.31, 21.4], [0.06, 10.24, 21.43], [-2.07, 10.23, 22.57], [-2.09, 14.35, 22.56], [-4.18, 8.27, 23.63], [-4.17, 12.2, 23.61], [-2.14, 14.17, 24.92], [4.39, 5.24, 26.26], [-4.21, 10.24, 6.9], [-6.31, 10.24, 8.11], [-4.2, 8.16, 9.27], [4.21, 4.13, 9.27], [2.1, 6.14, 10.46], [-6.31, 10.24, 10.47], [0.0, 2.05, 11.68], [0.0, 6.14, 11.7], [-6.31, 8.19, 12.9], [2.1, 4.1, 12.9], [4.21, 6.14, 14.12], [-4.21, 10.24, 14.12], [-6.31, 10.24, 15.33], [2.1, 6.14, 15.33], [-4.21, 8.19, 16.55], [4.21, 4.1, 16.55], [2.1, 6.14, 17.76], [2.1, 2.05, 17.76], [0.0, 2.05, 18.97], [0.0, 6.14, 18.97], [-6.34, 8.2, 20.2], [2.07, 4.08, 20.2], [4.2, 6.18, 21.38], [-4.21, 10.23, 21.33], [-6.3, 10.23, 22.57], [2.09, 6.11, 22.61], [8.35, 8.18, 24.11], [-0.07, 4.08, 24.12], [2.24, 5.8, 24.97], [1.95, 7.59, 26.32], [4.21, 10.24, 6.9], [2.1, 10.24, 8.11], [4.21, 8.16, 9.27], [-4.2, 4.13, 9.27], [2.1, 14.34, 10.46], [2.1, 10.24, 10.47], [0.0, 10.24, 11.68], [0.0, 14.34, 11.7], [2.1, 8.19, 12.9], [2.1, 12.29, 12.9], [-4.21, 6.14, 14.12], [4.21, 10.24, 14.12], [2.1, 10.24, 15.33], [-6.31, 6.14, 15.33], [4.21, 8.19, 16.55], [4.21, 12.29, 16.55], [2.1, 14.34, 17.76], [2.1, 10.24, 17.76], [0.0, 10.24, 18.97], [0.0, 14.34, 18.97], [2.1, 8.21, 20.22], [2.1, 12.27, 20.22], [-4.21, 6.11, 21.38], [4.18, 10.23, 21.5], [2.1, 10.23, 22.73], [-6.32, 6.17, 22.6], [-0.07, 8.19, 23.87], [-0.07, 12.28, 23.87], [-6.19, 6.44, 24.98], [1.98, 12.83, 26.32], [0.0, 2.05, 6.9], [6.31, 10.24, 8.11], [0.0, 16.35, 9.27], [0.0, 4.13, 9.27], [-2.1, 6.14, 10.46], [6.31, 10.24, 10.47], [4.21, 10.24, 11.68], [-4.2, 6.14, 11.7], [6.3, 8.19, 12.9], [-2.11, 4.1, 12.9], [-0.0, 6.14, 14.12], [-0.0, 2.05, 14.12], [-2.1, 2.05, 15.33], [-2.1, 6.14, 15.33], [8.41, 8.19, 16.55], [-0.0, 4.1, 16.55], [-2.1, 6.14, 17.76], [6.31, 10.24, 17.76], [4.21, 10.24, 18.97], [-4.21, 6.14, 18.97], [6.31, 8.22, 20.22], [-2.1, 4.06, 20.22], [0.0, 6.17, 21.4], [-0.03, 2.04, 21.53], [6.27, 10.23, 22.73], [-2.09, 6.12, 22.56], [4.25, 8.1, 23.93], [-4.16, 4.17, 23.92], [-2.14, 6.28, 24.92], [-4.04, 6.98, 26.26], [1.81, 12.93, 39.0], [-3.79, 4.74, 39.18], [-3.79, 4.73, 36.4], [1.81, 12.93, 36.37], [1.82, 12.93, 33.67], [-3.79, 4.73, 33.67], [-3.79, 4.73, 30.94], [1.8, 12.93, 30.98], [1.82, 12.86, 28.28], [-3.7, 4.67, 28.24], [-3.8, 7.47, 39.0], [-0.99, 7.47, 39.18], [-0.99, 7.47, 36.4], [-3.79, 7.46, 36.37], [-3.79, 7.46, 33.67], [-0.99, 7.46, 33.67], [-1.01, 7.46, 30.91], [-3.8, 7.46, 30.96], [-3.82, 7.46, 28.25], [-1.03, 7.43, 28.05], [-0.99, 10.2, 39.0], [1.82, 10.2, 39.18], [1.82, 10.2, 36.4], [-0.99, 10.2, 36.37], [-0.99, 10.19, 33.67], [1.82, 10.19, 33.67], [1.8, 10.2, 30.95], [-1.01, 10.2, 30.93], [-1.0, 10.2, 28.27], [1.8, 10.2, 28.27], [4.62, 10.2, 39.0], [-0.99, 2.0, 39.18], [-0.99, 2.0, 36.4], [4.62, 10.2, 36.37], [4.62, 10.19, 33.67], [-0.99, 2.0, 33.67], [-0.99, 2.0, 30.95], [4.62, 10.2, 30.98], [4.63, 10.2, 28.34], [-0.97, 2.01, 28.19], [-0.99, 4.74, 39.0], [1.82, 4.74, 39.18], [1.82, 4.73, 36.4], [-0.99, 4.73, 36.37], [-0.99, 4.73, 33.67], [1.82, 4.73, 33.67], [1.83, 4.75, 30.92], [-0.97, 4.74, 30.99], [-0.99, 4.68, 28.39], [1.78, 4.73, 28.12], [1.81, 7.47, 39.0], [4.62, 7.47, 39.18], [4.62, 7.47, 36.4], [1.81, 7.46, 36.37], [1.82, 7.46, 33.67], [4.62, 7.46, 33.67], [4.61, 7.46, 30.94], [1.8, 7.46, 30.98], [1.82, 7.53, 28.29], [4.71, 7.53, 28.23], [7.42, 7.47, 39.0], [-6.6, 7.47, 39.18], [-6.59, 7.47, 36.4], [7.42, 7.46, 36.37], [7.42, 7.46, 33.67], [-6.6, 7.46, 33.67], [-6.58, 7.45, 30.92], [7.44, 7.46, 31.0], [7.42, 7.52, 28.4], [-6.64, 7.48, 28.13], [1.81, 2.01, 39.0], [-3.79, 10.2, 39.18], [-3.79, 10.2, 36.4], [1.81, 2.0, 36.37], [1.82, 2.0, 33.67], [-3.79, 10.19, 33.67], [-3.8, 10.2, 30.92], [1.82, 2.0, 30.95], [1.81, 2.01, 28.32], [-3.81, 10.2, 28.15], [4.62, 4.74, 39.0], [-0.99, 12.93, 39.18], [-0.99, 12.93, 36.4], [4.62, 4.73, 36.37], [4.62, 4.73, 33.67], [-0.99, 12.93, 33.67], [-1.01, 12.93, 30.91], [4.61, 4.74, 30.96], [4.59, 4.74, 28.25], [-1.03, 12.97, 28.05]], "relaxed_positions_A": [[0.0, 10.24, 6.9], [-2.1, 10.24, 8.11], [0.0, 8.16, 9.27], [0.0, 12.32, 9.27], [-2.1, 14.34, 10.46], [-2.1, 10.24, 10.47], [-4.2, 10.24, 11.68], [4.21, 6.14, 11.7], [-2.11, 8.19, 12.9], [-2.11, 12.29, 12.9], [0.0, 14.34, 14.12], [0.0, 10.24, 14.12], [-2.1, 10.24, 15.33], [-2.1, 14.34, 15.33], [0.0, 8.19, 16.55], [0.0, 12.29, 16.55], [6.31, 6.14, 17.76], [-2.1, 10.24, 17.76], [-4.21, 10.24, 18.97], [4.21, 6.14, 18.97], [-2.08, 8.2, 20.16], [-2.08, 12.28, 20.16], [0.01, 14.32, 21.42], [0.06, 10.24, 21.41], [-2.06, 10.23, 22.55], [-2.1, 14.34, 22.57], [-4.17, 8.29, 23.64], [-4.17, 12.18, 23.63], [-2.15, 14.16, 24.93], [4.37, 5.29, 26.23], [-4.21, 10.24, 6.9], [-6.31, 10.24, 8.11], [-4.2, 8.16, 9.27], [4.21, 4.13, 9.27], [2.1, 6.14, 10.46], [-6.31, 10.24, 10.47], [0.0, 2.05, 11.68], [0.0, 6.14, 11.7], [-6.31, 8.19, 12.9], [2.1, 4.1, 12.9], [4.21, 6.14, 14.12], [-4.21, 10.24, 14.12], [-6.31, 10.24, 15.33], [2.1, 6.14, 15.33], [-4.21, 8.19, 16.55], [4.21, 4.1, 16.55], [2.1, 6.14, 17.76], [2.1, 2.05, 17.76], [0.0, 2.05, 18.97], [0.0, 6.14, 18.97], [-6.34, 8.2, 20.19], [2.07, 4.08, 20.19], [4.2, 6.16, 21.39], [-4.21, 10.23, 21.32], [-6.31, 10.23, 22.57], [2.1, 6.1, 22.61], [8.36, 8.18, 24.06], [-0.05, 4.09, 24.06], [2.24, 5.85, 24.98], [1.95, 7.63, 26.31], [4.21, 10.24, 6.9], [2.1, 10.24, 8.11], [4.21, 8.16, 9.27], [-4.2, 4.13, 9.27], [2.1, 14.34, 10.46], [2.1, 10.24, 10.47], [0.0, 10.24, 11.68], [0.0, 14.34, 11.7], [2.1, 8.19, 12.9], [2.1, 12.29, 12.9], [-4.21, 6.14, 14.12], [4.21, 10.24, 14.12], [2.1, 10.24, 15.33], [-6.31, 6.14, 15.33], [4.21, 8.19, 16.55], [4.21, 12.29, 16.55], [2.1, 14.34, 17.76], [2.1, 10.24, 17.76], [0.0, 10.24, 18.97], [0.0, 14.34, 18.97], [2.11, 8.21, 20.21], [2.11, 12.27, 20.21], [-4.21, 6.12, 21.39], [4.19, 10.24, 21.48], [2.11, 10.24, 22.71], [-6.31, 6.18, 22.61], [-0.04, 8.19, 23.86], [-0.04, 12.29, 23.85], [-6.18, 6.4, 24.98], [1.96, 12.81, 26.31], [0.0, 2.05, 6.9], [6.31, 10.24, 8.11], [0.0, 16.35, 9.27], [0.0, 4.13, 9.27], [-2.1, 6.14, 10.46], [6.31, 10.24, 10.47], [4.21, 10.24, 11.68], [-4.2, 6.14, 11.7], [6.3, 8.19, 12.9], [-2.11, 4.1, 12.9], [0.0, 6.14, 14.12], [0.0, 2.05, 14.12], [-2.1, 2.05, 15.33], [-2.1, 6.14, 15.33], [8.41, 8.19, 16.55], [0.0, 4.1, 16.55], [-2.1, 6.14, 17.76], [6.31, 10.24, 17.76], [4.21, 10.24, 18.97], [-4.21, 6.14, 18.97], [6.31, 8.22, 20.21], [-2.1, 4.07, 20.21], [0.01, 6.16, 21.42], [-0.03, 2.04, 21.5], [6.28, 10.23, 22.71], [-2.09, 6.14, 22.57], [4.25, 8.12, 23.91], [-4.16, 4.16, 23.9], [-2.14, 6.31, 24.93], [-4.04, 6.95, 26.23], [1.8, 12.94, 39.01], [-3.81, 4.75, 39.19], [-3.8, 4.75, 36.41], [1.8, 12.94, 36.38], [1.8, 12.94, 33.68], [-3.8, 4.75, 33.68], [-3.81, 4.75, 30.95], [1.79, 12.95, 30.99], [1.8, 12.88, 28.28], [-3.73, 4.68, 28.23], [-3.81, 7.48, 39.01], [-1.0, 7.48, 39.19], [-1.0, 7.48, 36.41], [-3.81, 7.48, 36.38], [-3.8, 7.48, 33.68], [-1.0, 7.48, 33.68], [-1.02, 7.47, 30.92], [-3.81, 7.48, 30.96], [-3.84, 7.46, 28.24], [-1.04, 7.44, 28.01], [-1.0, 10.21, 39.01], [1.8, 10.21, 39.19], [1.8, 10.21, 36.41], [-1.0, 10.21, 36.38], [-1.0, 10.21, 33.68], [1.8, 10.21, 33.68], [1.79, 10.21, 30.95], [-1.02, 10.21, 30.92], [-1.02, 10.21, 28.28], [1.78, 10.21, 28.25], [4.6, 10.21, 39.01], [-1.0, 2.02, 39.19], [-1.0, 2.02, 36.41], [4.6, 10.21, 36.38], [4.61, 10.21, 33.68], [-1.0, 2.01, 33.68], [-1.0, 2.02, 30.97], [4.61, 10.21, 31.0], [4.63, 10.21, 28.37], [-0.99, 2.02, 28.17], [-1.0, 4.75, 39.01], [1.8, 4.75, 39.19], [1.8, 4.75, 36.41], [-1.0, 4.75, 36.38], [-1.0, 4.75, 33.68], [1.8, 4.75, 33.68], [1.82, 4.76, 30.93], [-0.99, 4.75, 31.0], [-1.0, 4.69, 28.4], [1.76, 4.74, 28.11], [1.8, 7.48, 39.01], [4.61, 7.48, 39.19], [4.61, 7.48, 36.41], [1.8, 7.48, 36.38], [1.8, 7.48, 33.68], [4.61, 7.48, 33.68], [4.6, 7.47, 30.95], [1.79, 7.47, 30.99], [1.8, 7.54, 28.29], [4.68, 7.54, 28.23], [7.41, 7.48, 39.01], [-6.61, 7.48, 39.19], [-6.61, 7.48, 36.41], [7.41, 7.48, 36.38], [7.41, 7.48, 33.68], [-6.61, 7.48, 33.68], [-6.59, 7.46, 30.93], [7.43, 7.47, 31.0], [7.41, 7.53, 28.41], [-6.65, 7.49, 28.12], [1.8, 2.02, 39.01], [-3.81, 10.21, 39.19], [-3.8, 10.21, 36.41], [1.8, 2.02, 36.38], [1.8, 2.01, 33.68], [-3.8, 10.21, 33.68], [-3.81, 10.21, 30.91], [1.81, 2.02, 30.96], [1.79, 2.02, 28.33], [-3.82, 10.21, 28.13], [4.6, 4.75, 39.01], [-1.0, 12.94, 39.19], [-1.0, 12.94, 36.41], [4.6, 4.75, 36.38], [4.61, 4.75, 33.68], [-1.0, 12.94, 33.68], [-1.02, 12.94, 30.92], [4.6, 4.75, 30.96], [4.58, 4.76, 28.24], [-1.04, 12.98, 28.01]], "largest_force_eV_per_A": 0.007}, "notes_on_the_results": {"warnings": ["ScAs has few states at its Fermi level, which its faces, strain or doping can therefore move, and it's calculated without spin–orbit coupling.", "The joined cell has rearranged, moving an atom of F in LaSeF by 2.5 Å, and another search could end elsewhere.", "The crystals have begun to react or mix, and the values include that. These atoms have lost at least half of their shortest bonds to their own crystal, and are bonded to the other: 2 F of LaSeF (from La to Sc)."]}, "run_times": ["structure search with the learned potential PET-MAD and D3 (210 atoms): 324 s on 16 vCPUs (AMD EPYC).", "r²SCAN+rVV10 potentials and edges of a bulk crystal in our DFT code (6 atoms): 6 s on 16 vCPUs (AMD EPYC).", "HSE06 band edges of a bulk crystal in our DFT code (6 atoms): 10 s on 16 vCPUs (AMD EPYC).", "r²SCAN+rVV10 relaxation of a slab in our DFT code, 3 runs (90 to 210 atoms): 75 to 1,318 s each on 16 vCPUs (AMD EPYC, Intel Xeon).", "r²SCAN+rVV10 single point of a slab in our DFT code (210 atoms): 804 s on 60 vCPUs (Intel Xeon).", "r²SCAN+rVV10 single point of a slab in our DFT code, 2 runs (90 to 120 atoms): 138 to 317 s each on 16 vCPUs (AMD EPYC)."]}